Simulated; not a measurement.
{"material": "Fddd TiGe₂(010) on I-42d SiO₂(101)", "family": "metals on semiconductors and insulators", "design": {"substrate": "SiO2 I-42d", "film": "TiGe2", "fit": 1}, "method": "One abrupt interface between two stoichiometric slabs in vacuum, at 0 K, with the film strained to the substrate. Indices are on the axes of each space group's standard setting. Each crystal was relaxed beforehand in r²SCAN+rVV10 in VASP. The learned potential PET-MAD ranked its faces and endings, and with D3 chose the arrangement, and but for magnetic metals and some other magnets set the film's thinning and inner displacements and each slab's far face, which DFT holds as they are. r²SCAN+rVV10 in our DFT code (PAW, 480 eV, dipole correction) relaxed up to 6 Å on each side of the interface, and the same atoms of each slab alone, for up to three pairs of endings. The values are those of the pair with the highest work of separation less the cost of its two cuts, which is the potential's less what the bare slabs gain in DFT. That pair's bare substrate is then looked up in a table, made once beforehand, of the slabs that this library's calculations relaxed for the same cut of that face. The lowest in the same cell and on the same k-mesh is taken, unless one on another mesh, or in a smaller cell that tiles this one, is clearly lower. Any with more paired anions is passed over. The table's slab is run as it stands, in this cell and on this k-mesh, and here it's 1.31 J/m² lower than the search's own. So the work of separation, the substrate's bare levels and the dipole are that slab's. The bare film is the search's own, and may not be its lowest. The field that carries the joined cell's band edges to the interface is still fitted with the search's own slab. Band edges are those of the unstrained bulk crystals in HSE06, plus any spin–orbit shift, lined up by the atoms' potentials in each slab's middle, and followed to the interface along any field there.", "check_against_measurements": {"summary": "The barriers were compared with published measurements on 249 pairs, whatever face was measured and with a pair's two barriers related by its measured gap, and were 0.45 eV off for electrons and 0.53 for holes (root mean square), with the largest misses on wide gaps. Their differences between two substrates under one metal beat predicting none, though for electrons only narrowly without the gaps of over 5 eV, but those between two metals on one substrate didn't: they were 0.44 eV off against 0.38, though 70% of those measured at 0.2 eV or more had the right sign. The works were compared with those of 62 pairs, mostly from liquid drops on ceramics or glass and then raised by 28% (the median by which the solid metals' calculated surface energies exceed their liquids' measured surface tensions), and were 0.76 J/m² too high on average, most of all on nitrides, SiC and diamond, and their differences were worse than predicting none (1.04 against 0.54 J/m²). The dipole is unchecked. Where two metals' barriers were calculated to differ by 0.65 eV or more, the measured difference was typically a third of that, so a ranking of metals is the calculation's, and may not hold in real contacts. The 25 electron barriers that were calculated at 0.6 eV or less, with 1.5 eV or more for holes, were 0.5 eV too low on average. About a fifth of the library was added after this comparison: most of its magnets, ordered alloys and semimetals, every crystal of over 24 atoms, and those with Pr, Nd or a noble gas. Eleven electron barriers with those metals, seven of them Cr's, were then 0.77 eV off, or 0.43 without Cr on BN, which was 2.2 eV too low. Three more were stopped unfinished.", "properties": {"electron barrier": {"bar": "missed, with an error in a change of substrate of 0.63 eV, against a bar of 0.40 and 1.31 for predicting no change", "least_change_taken_as_resolved": "0.65 eV"}, "hole barrier": {"bar": "missed, with an error in a change of substrate of 0.80 eV, against a bar of 0.40 and 1.71 for predicting no change", "least_change_taken_as_resolved": "0.8 eV"}}, "failed": {"a barrier's change between two metals on one substrate": "an error of 0.44 eV, against a bar of 0.40 and 0.38 for predicting no change", "work of separation": "an error in a change of 1.04 J/m², against a bar of 0.45 and 0.54 for predicting no change"}}, "known_limit": "Against measurements of liquid metals on crystals with a gap, this method's works of separation did worse than predicting no change. They are those of ideal, clean faces, and can be many times the measured ones, above all on diamond, SiC and nitrides. Our DFT code often warns that a k-mesh, which is shifted off Γ, lacks the crystal's symmetry. For 107 bulk crystals with that warning, the HSE06 gaps were within 0.1 eV of VASP's. Its effect on the slabs is untested.", "warnings": ["Nothing tests how far the two crystals would react in time, or whether this interface could be grown. Other faces, endings or oxygen contents can give very different values."], "caution": "Some of these results are doubtful; see the notes after them.", "substrate": {"formula": "SiO2", "space_group": "I-42d", "lattice_lengths_A": [4.886, 4.886, 7.298], "face": "(101)", "cells_in_the_ending": 2, "outer_planes_before_relaxing": "O, Si₂O₂ at 1.6 Å, O₂ at 2.0 Å, Si₂O₂ at 2.5 Å", "on_the_relaxed_bare_face": "each element's outermost atom lies at a depth of 0.0 Å for O and 1.2 Å for Si", "hse06_gap_eV": 7.83, "r2scan_rvv10_gap_without_spin_orbit_coupling_eV": 6.53, "spin_orbit_coupling_included": false, "bare_ionisation_energy_eV": 10.01, "bare_electron_affinity_eV": 2.18}, "film": {"formula": "TiGe2", "space_group": "Fddd", "lattice_lengths_A": [5.016, 8.589, 8.74], "face": "(010)", "cells_in_the_ending": 1, "outer_planes_before_relaxing": "Ge, Ti at 0.7 Å, Ge at 1.4 Å, Ge at 2.1 Å", "on_the_relaxed_bare_face": "each element's outermost atom lies at a depth of 0.0 Å for Ge and 0.7 Å for Ti", "note": "The lattice lengths are the unstrained crystal's, and the bare levels the strained film's.", "bare_work_function_eV": 4.65}, "fit": "2 cells of TiGe₂(010) on 2 of SiO₂(101), with [100] along [010], in 42.9 Å² and 96 atoms; the film is strained by +0.5% and −2.6% in the plane and +0.5% along its normal", "values": {"electron_barrier_eV": 3.64, "hole_barrier_eV": 4.18, "work_of_separation_J_per_m2": 0.92, "shortest_distance_across_A": 1.8, "interface_dipole_eV": -1.17}, "standard_errors": {"electron_barrier_eV": 0.13, "hole_barrier_eV": 0.13, "interface_dipole_eV": 0.13}, "definitions": {"electron_barrier_eV": "The substrate's conduction edge less the Fermi level.", "hole_barrier_eV": "The Fermi level less the substrate's valence edge.", "work_of_separation_J_per_m2": "The energy to part the interface into two relaxed slabs, with the film still strained.", "shortest_distance_across_A": "The shortest distance between an atom of the substrate and one of the film.", "interface_dipole_eV": "How far joining raises the film's levels against the substrate's, from where a common vacuum level puts them.", "standard_errors": "Rough allowances for tied endings, a field in a slab, charge in r²SCAN's bands or a semimetal's gap on the k-mesh. They aren't statistical, and leave out the method's own error."}, "search": ["the learned potential PET-MAD, with D3's dispersion, relaxed 32 placings of 2 pairs of endings, and has a work of separation of 2.27 J/m² for this one, against its own bare slabs", "SiO₂(101) is made neutral by a partly filled outer plane, and ends, before relaxing and in 2 cells of its face, in O, Si₂O₂ at 1.6 Å, O₂ at 2.0 Å, Si₂O₂ at 2.5 Å", "TiGe₂ ends, before relaxing and in one cell of its face, in Ge, Ti at 0.7 Å, Ge at 1.4 Å, Ge at 2.1 Å"], "other_endings": ["with SiO₂ ending in O, O at 0.4 Å, Si₂O at 0.9 Å, O₂ at 2.5 Å, the search's own cells rank 1.02 J/m² behind in the same DFT, and that pair was taken no further"], "bonding": "shortest distance across 1.80 Å (Ti–O, the film's atom first); contacts within 1.17 times their covalent radii and 0.7 Å of both atoms' shortest: Ti–O 2.3 per nm² at 1.80 Å, Ti–Si 2.3 per nm² at 2.79 Å", "structure": {"cell_A": [[4.886, 0.0, 0.0], [0.0, 8.782, 0.0], [0.0, 0.0, 46.08]], "symbols": "O Si Si O O O O O O Si Si O O Si Si O O O O O O Si Si O O Si Si O O O O O O Si Si O O Si Si O O O O O O Si Si O O Si Si O O O O O O Si Si O Ge Ti Ge Ge Ti Ge Ge Ti Ge Ge Ti Ge Ge Ti Ge Ge Ti Ge Ge Ti Ge Ge Ti Ge Ge Ti Ge Ge Ti Ge Ge Ti Ge Ge Ti Ge", "substrate_atoms": 60, "positions_from_the_learned_potential_A": [[2.98, 2.51, 6.51], [4.62, 6.59, 8.56], [2.4, 2.22, 7.9], [3.55, 5.54, 8.11], [1.16, 1.14, 8.08], [1.74, 3.58, 8.69], [4.25, 8.09, 8.6], [1.18, 6.15, 8.94], [3.54, 1.76, 9.05], [2.33, 4.97, 9.08], [4.84, 0.84, 9.06], [2.95, 5.14, 10.56], [0.5, 0.66, 10.57], [0.0, 0.63, 12.1], [2.44, 5.02, 12.1], [3.66, 8.36, 12.17], [1.22, 3.97, 12.17], [1.92, 6.46, 12.61], [4.36, 2.07, 12.61], [1.22, 0.16, 13.05], [3.66, 4.56, 13.05], [2.44, 7.9, 13.12], [4.89, 3.5, 13.12], [2.97, 7.82, 14.64], [0.53, 3.43, 14.64], [0.0, 3.35, 16.16], [2.44, 7.74, 16.16], [3.66, 2.3, 16.23], [1.22, 6.69, 16.23], [1.92, 0.39, 16.67], [4.36, 4.78, 16.67], [1.22, 2.88, 17.11], [3.66, 7.27, 17.11], [2.44, 1.83, 17.18], [4.89, 6.22, 17.18], [2.97, 1.75, 18.7], [0.53, 6.14, 18.7], [0.0, 6.06, 20.22], [2.44, 1.67, 20.22], [3.66, 5.01, 20.29], [1.22, 0.62, 20.29], [1.92, 3.11, 20.73], [4.36, 7.5, 20.73], [1.22, 5.6, 21.17], [3.66, 1.2, 21.18], [2.44, 4.55, 21.22], [0.0, 0.15, 21.24], [2.95, 4.52, 22.76], [0.54, 0.03, 22.76], [0.22, 0.01, 24.34], [2.28, 4.52, 24.22], [4.02, 7.67, 24.7], [0.86, 3.75, 24.14], [2.05, 6.0, 24.82], [4.52, 1.46, 24.77], [1.58, 8.51, 25.18], [3.29, 3.72, 25.21], [2.66, 7.34, 25.56], [4.73, 3.0, 25.14], [0.47, 3.12, 26.63], [3.63, 7.15, 39.57], [4.82, 4.93, 38.83], [1.17, 7.13, 38.28], [2.38, 4.93, 37.7], [3.6, 7.13, 36.75], [4.82, 4.94, 36.07], [1.16, 7.13, 35.45], [2.38, 4.93, 34.69], [3.6, 7.13, 33.94], [4.82, 4.93, 33.26], [1.15, 7.12, 32.52], [2.38, 4.94, 31.79], [3.61, 7.14, 31.1], [4.82, 4.92, 30.37], [1.14, 7.18, 29.74], [2.52, 4.83, 29.02], [3.48, 7.19, 28.28], [0.87, 5.94, 27.57], [1.18, 2.76, 39.57], [2.38, 0.54, 38.83], [3.61, 2.73, 38.28], [4.82, 0.54, 37.7], [1.16, 2.74, 36.75], [2.38, 0.55, 36.07], [3.6, 2.74, 35.45], [4.82, 0.54, 34.69], [1.16, 2.74, 33.94], [2.38, 0.54, 33.26], [3.6, 2.74, 32.5], [4.81, 0.55, 31.81], [1.16, 2.75, 31.16], [2.37, 0.54, 30.48], [3.66, 2.63, 29.57], [0.06, 0.49, 28.85], [1.14, 2.77, 28.25], [2.63, 0.74, 27.66]], "relaxed_positions_A": [[2.98, 2.51, 6.51], [4.62, 6.59, 8.56], [2.4, 2.22, 7.9], [3.55, 5.54, 8.11], [1.16, 1.14, 8.08], [1.74, 3.58, 8.69], [4.25, 8.09, 8.6], [1.18, 6.15, 8.94], [3.54, 1.76, 9.05], [2.33, 4.97, 9.08], [4.84, 0.84, 9.06], [2.95, 5.14, 10.56], [0.5, 0.66, 10.57], [0.0, 0.63, 12.1], [2.44, 5.02, 12.1], [3.66, 8.36, 12.17], [1.22, 3.97, 12.17], [1.92, 6.46, 12.61], [4.36, 2.07, 12.61], [1.22, 0.16, 13.05], [3.66, 4.56, 13.05], [2.44, 7.9, 13.12], [4.89, 3.5, 13.12], [2.97, 7.82, 14.64], [0.53, 3.43, 14.64], [0.0, 3.35, 16.16], [2.44, 7.74, 16.16], [3.66, 2.3, 16.23], [1.22, 6.69, 16.23], [1.92, 0.39, 16.67], [4.36, 4.78, 16.67], [1.22, 2.88, 17.11], [3.66, 7.27, 17.11], [2.44, 1.83, 17.18], [4.89, 6.22, 17.18], [2.97, 1.75, 18.7], [0.53, 6.14, 18.7], [0.0, 6.06, 20.22], [2.44, 1.67, 20.22], [3.66, 5.01, 20.29], [1.22, 0.62, 20.29], [1.92, 3.11, 20.73], [4.36, 7.5, 20.73], [1.22, 5.6, 21.16], [3.67, 1.21, 21.17], [2.44, 4.55, 21.23], [0.01, 0.15, 21.25], [2.96, 4.53, 22.76], [0.56, 0.03, 22.76], [0.24, 0.01, 24.34], [2.31, 4.51, 24.23], [4.02, 7.67, 24.67], [0.9, 3.73, 24.14], [2.07, 5.99, 24.82], [4.55, 1.46, 24.76], [1.59, 8.5, 25.17], [3.34, 3.73, 25.2], [2.69, 7.33, 25.56], [4.77, 3.0, 25.16], [0.52, 3.11, 26.64], [3.59, 7.14, 39.65], [4.79, 4.93, 38.91], [1.14, 7.12, 38.36], [2.35, 4.93, 37.78], [3.57, 7.12, 36.83], [4.79, 4.93, 36.15], [1.13, 7.13, 35.53], [2.34, 4.93, 34.77], [3.57, 7.12, 34.02], [4.79, 4.93, 33.34], [1.14, 7.13, 32.55], [2.36, 4.92, 31.81], [3.57, 7.12, 31.16], [4.79, 4.91, 30.39], [1.11, 7.16, 29.78], [2.47, 4.8, 29.03], [3.46, 7.13, 28.24], [0.92, 6.06, 27.55], [1.15, 2.75, 39.65], [2.35, 0.54, 38.91], [3.58, 2.73, 38.36], [4.79, 0.53, 37.78], [1.12, 2.73, 36.83], [2.35, 0.54, 36.15], [3.57, 2.74, 35.53], [4.79, 0.54, 34.77], [1.13, 2.73, 34.02], [2.34, 0.54, 33.34], [3.56, 2.73, 32.53], [4.77, 0.54, 31.87], [1.12, 2.73, 31.21], [2.32, 0.52, 30.57], [3.6, 2.6, 29.58], [0.04, 0.45, 28.9], [1.1, 2.71, 28.3], [2.57, 0.7, 27.75]], "largest_force_eV_per_A": 0.048}, "notes_on_the_results": {"warnings": ["The slab of SiO₂ carries a field, by which its levels are put 0.85 eV higher at the interface than in its middle. The values are less sure for that.", "Alone, the slab of SiO₂ has states deep in its gap, as a face that isn't fully reconstructed does. Its bare levels, the dipole and the work may therefore be far from a real surface's, and so may the line-up where the crystals hardly bond.", "The joined cell has rearranged, moving an atom of Ge in TiGe₂ by 1.5 Å, and another search could end elsewhere.", "Alone, the slab of SiO₂ has rearranged, moving an atom of Si by 2.1 Å. Its bare levels are that slab's, and the work is measured against it.", "The method joins the film to the table's slab again only where under 0.5 J/m² of work is left, so this joined cell is the search's own, and may not be the lowest. A lower one would have a higher work, and could have another line-up and dipole.", "The comparison with measurements had each search's own bare slabs and joined cell, so it doesn't test a work that is found this way."]}, "run_times": ["structure search with the learned potential PET-MAD and D3 (96 atoms): 233 s on 16 vCPUs (Intel Xeon).", "r²SCAN+rVV10 potentials and edges of a bulk crystal in our DFT code (6 atoms): 6 s on 16 vCPUs (AMD EPYC).", "HSE06 band edges of a bulk crystal in our DFT code (6 atoms): 8 s on 16 vCPUs (AMD EPYC).", "r²SCAN+rVV10 relaxation of a slab in our DFT code, 5 runs (36 to 96 atoms): 42 to 202 s each on 16 vCPUs (AMD EPYC, Intel Xeon).", "r²SCAN+rVV10 single point of a slab in our DFT code, 5 runs (36 to 96 atoms): 34 to 431 s each on 16 vCPUs (AMD EPYC, Intel Xeon).", "r²SCAN+rVV10 single point of the table's slab in our DFT code (60 atoms): 39 s on 16 vCPUs (Intel Xeon).", "HSE06 band edges of SiO₂, at listed points and over the zone, in our DFT code (6 atoms): 9 s on 16 vCPUs (AMD EPYC)."]}